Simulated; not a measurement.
{"material": "Pa-3 SrN₂O₆(100) on Fdd2 Ag₂O₃(010)", "family": "junctions of semiconductors and insulators", "design": {"substrate": "Ag2O3", "film": "SrN2O6", "fit": 1}, "method": "One abrupt interface between two stoichiometric slabs in vacuum, at 0 K, with the film strained to the substrate. Indices are on the axes of each space group's standard setting. Each crystal was relaxed beforehand in r²SCAN+rVV10 in VASP. The learned potential PET-MAD ranked its faces and endings, and with D3 chose the arrangement, and but for magnetic metals and some other magnets set the film's thinning and inner displacements and each slab's far face, which DFT holds as they are. r²SCAN+rVV10 in our DFT code (PAW, 480 eV, dipole correction) relaxed up to 6 Å on each side of the interface, and the same atoms of each slab alone, for up to three pairs of endings. The values are those of the pair with the highest work of separation less the cost of its two cuts, which is the potential's less what the bare slabs gain in DFT. Band edges are those of the unstrained bulk crystals in HSE06, plus any spin–orbit shift from r²SCAN in VASP, lined up by the atoms' potentials in each slab's middle, and followed to the interface along any field there.", "check_against_measurements": {"summary": "The valence offsets were compared with published measurements on 103 pairs, whatever face was measured, and the conduction offsets on 40, many of them derived from measured gaps. They were 0.91 and 0.93 eV off (root mean square). Half of the valence offsets were within 0.38 eV, but 19 missed by over 1 eV, and the worst by 3.9 eV. Sorted afterwards, those with a face that is said to be made neutral by a partly filled plane, or with a warning of a field, did no better than predicting no change, and those with a gap of over 6 eV were about 1.2 eV off. The work and the dipole are unchecked. About a fifth of the library was added after this comparison: most of its magnets, ordered alloys and semimetals, every crystal of over 24 atoms, and those with Pr, Nd or a noble gas.", "properties": {"valence offset": {"bar": "missed, with a mean error in a change of 0.92 eV, against a bar of 0.35 and 1.76 for predicting no change", "least_change_taken_as_resolved": "0.95 eV"}, "conduction offset": {"bar": "missed, with a mean error in a change of 0.70 eV, against a bar of 0.35 and 1.42 for predicting no change", "least_change_taken_as_resolved": "0.95 eV"}}}, "known_limit": "Our DFT code often warns that a k-mesh, which is shifted off Γ, lacks the crystal's symmetry. For 107 bulk crystals with that warning, the HSE06 gaps were within 0.1 eV of VASP's. Its effect on the slabs is untested.", "warnings": ["Only those faces of SrN₂O₆ that have small cells were tried, so it may have one of lower energy.", "Nothing tests how far the two crystals would react in time, or whether this interface could be grown. Other faces, endings or oxygen contents can give very different values."], "caution": "Some of these results are doubtful; see the notes after them.", "substrate": {"formula": "Ag2O3", "space_group": "Fdd2", "lattice_lengths_A": [10.478, 12.9, 3.621], "face": "(010)", "cells_in_the_ending": 1, "outer_planes_before_relaxing": "O, Ag at 0.5 Å, O at 1.1 Å, Ag at 1.7 Å", "on_the_relaxed_bare_face": "each element's outermost atom lies at a depth of 0.0 Å for O and 0.5 Å for Ag", "hse06_gap_eV": 1.7, "r2scan_rvv10_gap_without_spin_orbit_coupling_eV": 0.71, "spin_orbit_coupling_included": true, "bare_ionisation_energy_eV": 7.61, "bare_electron_affinity_eV": 5.91}, "film": {"formula": "SrN2O6", "space_group": "Pa-3", "lattice_lengths_A": [7.684, 7.684, 7.684], "face": "(100)", "cells_in_the_ending": 1, "outer_planes_before_relaxing": "O₄, N₂ at 0.5 Å, Sr₂O₂ at 1.7 Å, O₂ at 1.9 Å", "on_the_relaxed_bare_face": "each element's outermost atom lies at a depth of 0.0 Å for O, 0.6 Å for N and 2.0 Å for Sr", "note": "The lattice lengths are the unstrained crystal's, and the bare levels the strained film's.", "hse06_gap_eV": 5.78, "r2scan_rvv10_gap_without_spin_orbit_coupling_eV": 4.31, "spin_orbit_coupling_included": true, "bare_ionisation_energy_eV": 9.82, "bare_electron_affinity_eV": 4.04}, "fit": "1 cell of SrN₂O₆(100) on 3 of Ag₂O₃(010), with [001] along [103], in 56.9 Å² and 195 atoms; the film is strained by +0.0% and −3.6% in the plane and +4.1% along its normal", "values": {"valence_offset_eV": -0.71, "conduction_offset_eV": 3.37, "work_of_separation_J_per_m2": 0.73, "shortest_distance_across_A": 2.07, "interface_dipole_eV": 1.5, "alignment": "straddling (type I), with the lower conduction edge in Ag₂O₃ and the higher valence edge in Ag₂O₃"}, "standard_errors": {}, "definitions": {"valence_offset_eV": "The film's valence edge less the substrate's.", "conduction_offset_eV": "The film's conduction edge less the substrate's.", "work_of_separation_J_per_m2": "The energy to part the interface into two relaxed slabs, with the film still strained.", "shortest_distance_across_A": "The shortest distance between an atom of the substrate and one of the film.", "interface_dipole_eV": "How far joining raises the film's levels against the substrate's, from where a common vacuum level puts them."}, "search": ["the learned potential PET-MAD, with D3's dispersion, relaxed 32 placings, and has a work of separation of 0.75 J/m² for this one", "Ag₂O₃ ends, before relaxing and in one cell of its face, in O, Ag at 0.5 Å, O at 1.1 Å, Ag at 1.7 Å", "SrN₂O₆ ends, before relaxing and in one cell of its face, in O₄, N₂ at 0.5 Å, Sr₂O₂ at 1.7 Å, O₂ at 1.9 Å"], "other_endings": [], "bonding": "shortest distance across 2.07 Å (O–Ag, the film's atom first); contacts within 1.17 times their covalent radii and 0.7 Å of both atoms' shortest: O–Ag 3.5 per nm² at 2.07–2.15 Å, Sr–O 5.3 per nm² at 2.54–2.99 Å", "structure": {"cell_A": [[-5.431, -5.239, 0.0], [5.431, -5.239, 0.0], [0.0, 0.0, 56.0]], "symbols": "O Ag O Ag O O Ag O Ag O O Ag O Ag O O Ag O Ag O O Ag O Ag O O Ag O Ag O O Ag O Ag O O Ag O Ag O O Ag O Ag O O Ag O Ag O O Ag O Ag O O Ag O Ag O O Ag O Ag O O Ag O Ag O O Ag O Ag O O Ag O Ag O O Ag O Ag O O Ag O Ag O O Ag O Ag O O Ag O Ag O O Ag O Ag O O O O O N N O O Sr Sr O O N N O O O O O O O O N N O O Sr Sr O O N N O O O O O O O O N N O O Sr Sr O O N N O O O O O O O O N N O O Sr Sr O O N N O O O O O O O O N N O O Sr Sr O O N N O O O O", "substrate_atoms": 105, "positions_from_the_learned_potential_A": [[0.8, -2.61, 6.96], [-0.58, -1.3, 7.43], [-0.21, -5.21, 7.71], [0.99, -3.8, 8.52], [-1.24, -2.46, 9.11], [1.39, -5.06, 10.12], [3.62, -6.48, 10.6], [0.55, -2.62, 11.23], [-1.83, -4.02, 11.81], [3.21, -5.42, 12.27], [-1.32, -2.8, 13.37], [2.72, -6.62, 13.83], [1.47, -5.24, 14.43], [-0.9, -3.86, 15.04], [0.49, -2.44, 15.5], [-0.41, -5.06, 16.6], [0.0, -1.24, 17.06], [-1.25, -2.62, 17.66], [0.0, -4.0, 18.26], [5.02, -5.42, 18.72], [0.49, -2.8, 19.82], [-0.9, -1.38, 20.28], [-0.34, -5.24, 20.88], [0.91, -3.86, 21.49], [-1.32, -2.44, 21.95], [1.4, -5.06, 23.05], [3.61, -6.47, 23.5], [0.55, -2.63, 24.13], [-1.82, -4.0, 24.73], [3.24, -5.4, 25.18], [-1.26, -2.77, 26.26], [2.76, -6.59, 26.75], [1.53, -5.18, 27.43], [-0.91, -3.76, 27.97], [0.51, -2.45, 28.5], [-1.01, -7.85, 6.96], [-2.39, -6.54, 7.43], [3.41, -5.21, 7.71], [-0.82, -9.04, 8.52], [2.38, -2.46, 9.11], [5.01, -5.06, 10.12], [-3.62, -6.48, 10.6], [-1.26, -7.86, 11.23], [1.79, -4.02, 11.81], [-4.03, -5.42, 12.27], [2.3, -2.8, 13.37], [0.91, -1.38, 13.83], [5.09, -5.24, 14.43], [2.72, -3.86, 15.04], [-1.32, -7.68, 15.5], [3.21, -5.06, 16.6], [-1.81, -6.47, 17.06], [2.37, -2.62, 17.66], [3.63, -4.0, 18.26], [-2.22, -5.42, 18.72], [-1.32, -8.04, 19.82], [-2.71, -6.62, 20.28], [3.28, -5.24, 20.88], [-0.9, -9.09, 21.49], [2.3, -2.44, 21.95], [5.02, -5.06, 23.05], [-3.64, -6.47, 23.51], [-1.28, -7.85, 24.08], [1.81, -4.02, 24.73], [-4.07, -5.45, 25.2], [2.39, -2.8, 26.27], [0.93, -1.45, 26.81], [5.19, -5.29, 27.5], [2.88, -3.81, 27.94], [-1.15, -7.66, 28.42], [2.61, -7.85, 6.96], [1.23, -6.54, 7.43], [-3.83, -5.21, 7.71], [-2.63, -3.8, 8.52], [0.57, -7.7, 9.11], [-2.23, -5.06, 10.12], [-0.0, -6.48, 10.6], [2.36, -7.86, 11.23], [-0.02, -9.26, 11.81], [-0.41, -5.42, 12.27], [0.49, -8.04, 13.37], [-0.9, -6.62, 13.83], [-2.15, -5.24, 14.43], [0.91, -9.09, 15.04], [2.3, -7.68, 15.5], [-4.03, -5.06, 16.6], [1.81, -6.47, 17.06], [0.56, -7.86, 17.66], [-3.62, -4.0, 18.26], [1.4, -5.42, 18.72], [2.3, -8.04, 19.82], [0.91, -6.62, 20.28], [-3.96, -5.24, 20.88], [-2.71, -3.86, 21.49], [0.49, -7.68, 21.95], [-2.22, -5.06, 23.05], [-0.02, -6.46, 23.49], [2.36, -7.85, 24.13], [-0.03, -9.24, 24.71], [-0.42, -5.41, 25.17], [0.45, -8.0, 26.22], [-0.9, -6.59, 26.77], [-2.19, -5.14, 27.38], [1.16, -9.19, 27.75], [2.32, -7.69, 28.33], [-0.08, -10.09, 49.04], [2.42, -7.34, 48.93], [-0.45, -7.95, 48.82], [-0.88, -2.48, 48.69], [-1.95, -1.96, 48.32], [0.0, -9.02, 48.41], [3.48, -6.49, 47.25], [0.61, -9.04, 47.28], [0.79, -6.46, 47.0], [0.7, -1.16, 47.02], [-1.94, -5.87, 47.06], [1.35, -3.8, 47.04], [-1.97, -5.3, 45.94], [1.92, -3.81, 45.91], [2.15, -4.89, 45.34], [-3.06, -5.08, 45.37], [2.25, -2.73, 45.37], [-0.9, -4.98, 45.38], [1.79, -7.62, 44.76], [4.95, -5.35, 44.88], [-0.55, -2.27, 44.83], [-0.38, -7.65, 44.8], [-0.81, -1.17, 44.31], [0.69, -7.94, 44.24], [4.03, -6.36, 43.21], [0.67, -8.56, 43.15], [3.43, -3.84, 43.09], [-2.01, -3.83, 43.08], [-2.61, -6.56, 42.97], [0.73, -4.33, 42.99], [-3.11, -6.42, 41.81], [0.71, -4.8, 41.82], [-3.15, -5.3, 41.28], [1.77, -5.17, 41.28], [-0.37, -4.97, 41.23], [1.91, -2.17, 41.18], [4.61, -4.77, 40.98], [2.35, -7.59, 40.93], [-0.43, -7.91, 40.89], [-0.94, -2.55, 40.88], [-2.0, -2.2, 40.34], [-0.39, -9.02, 40.34], [3.45, -6.95, 39.18], [0.12, -9.17, 39.2], [0.71, -6.45, 39.09], [0.72, -1.22, 39.08], [-2.04, -5.93, 39.01], [1.3, -3.74, 38.97], [-2.0, -5.49, 37.83], [1.82, -3.88, 37.83], [1.86, -5.0, 37.29], [-3.05, -5.12, 37.28], [2.25, -2.9, 37.2], [-0.93, -5.31, 37.23], [1.79, -7.92, 36.93], [4.96, -5.51, 36.98], [-0.86, -2.39, 36.88], [-0.35, -7.74, 36.88], [-0.9, -1.27, 36.35], [0.71, -8.1, 36.33], [4.03, -6.36, 35.21], [0.67, -8.56, 35.15], [3.43, -3.84, 35.08], [-2.01, -3.83, 35.08], [-2.69, -6.53, 34.85], [0.61, -3.91, 34.99], [-3.23, -6.46, 33.72], [0.66, -4.99, 34.33], [-3.45, -5.35, 33.21], [1.76, -5.54, 34.16], [-0.39, -5.49, 33.9], [1.89, -2.27, 33.11], [4.54, -5.11, 32.65], [2.27, -7.88, 32.58], [-0.68, -8.2, 32.74], [-1.0, -2.86, 32.69], [-2.04, -2.55, 32.07], [-0.49, -9.26, 32.17], [-1.93, -2.11, 30.88], [0.11, -9.29, 31.04], [0.94, -6.97, 30.25], [0.56, -1.38, 30.94], [-1.39, -6.14, 31.21], [1.69, -4.81, 31.49], [-1.68, -5.29, 30.37], [2.35, -4.21, 30.64], [2.95, -4.92, 29.74], [-2.82, -4.93, 30.13], [2.45, -2.99, 30.57], [-0.65, -4.77, 29.75]], "relaxed_positions_A": [[0.8, -2.61, 6.96], [-0.58, -1.3, 7.43], [-0.21, -5.21, 7.71], [0.99, -3.8, 8.52], [-1.24, -2.46, 9.11], [1.39, -5.06, 10.12], [3.62, -6.48, 10.6], [0.55, -2.62, 11.23], [-1.83, -4.02, 11.81], [3.21, -5.42, 12.27], [-1.32, -2.8, 13.37], [2.72, -6.62, 13.83], [1.47, -5.24, 14.43], [-0.9, -3.86, 15.04], [0.49, -2.44, 15.5], [-0.41, -5.06, 16.6], [0.0, -1.24, 17.06], [-1.25, -2.62, 17.66], [0.0, -4.0, 18.26], [5.02, -5.42, 18.72], [0.49, -2.8, 19.82], [-0.9, -1.38, 20.28], [-0.34, -5.24, 20.88], [0.91, -3.86, 21.49], [-1.32, -2.44, 21.95], [1.4, -5.06, 23.05], [3.63, -6.47, 23.51], [0.58, -2.63, 24.12], [-1.81, -4.0, 24.71], [3.23, -5.41, 25.18], [-1.31, -2.76, 26.25], [2.73, -6.58, 26.76], [1.52, -5.14, 27.39], [-0.91, -3.78, 27.92], [0.5, -2.47, 28.48], [-1.01, -7.85, 6.96], [-2.39, -6.54, 7.43], [3.41, -5.21, 7.71], [-0.82, -9.04, 8.52], [2.38, -2.46, 9.11], [5.01, -5.06, 10.12], [-3.62, -6.48, 10.6], [-1.26, -7.86, 11.23], [1.79, -4.02, 11.81], [-4.03, -5.42, 12.27], [2.3, -2.8, 13.37], [0.91, -1.38, 13.83], [5.09, -5.24, 14.43], [2.72, -3.86, 15.04], [-1.32, -7.68, 15.5], [3.21, -5.06, 16.6], [-1.81, -6.47, 17.06], [2.37, -2.62, 17.66], [3.63, -4.0, 18.26], [-2.22, -5.42, 18.72], [-1.32, -8.04, 19.82], [-2.71, -6.62, 20.28], [3.28, -5.24, 20.88], [-0.9, -9.09, 21.49], [2.3, -2.44, 21.95], [5.02, -5.06, 23.05], [-3.62, -6.48, 23.53], [-1.25, -7.86, 24.07], [1.84, -4.0, 24.71], [-4.07, -5.44, 25.2], [2.37, -2.77, 26.25], [0.95, -1.43, 26.83], [5.19, -5.27, 27.5], [2.9, -3.82, 27.89], [-1.06, -7.73, 28.37], [2.61, -7.85, 6.96], [1.23, -6.54, 7.43], [-3.83, -5.21, 7.71], [-2.63, -3.8, 8.52], [0.57, -7.7, 9.11], [-2.23, -5.06, 10.12], [-0.0, -6.48, 10.6], [2.36, -7.86, 11.23], [-0.02, -9.26, 11.81], [-0.41, -5.42, 12.27], [0.49, -8.04, 13.37], [-0.9, -6.62, 13.83], [-2.15, -5.24, 14.43], [0.91, -9.09, 15.04], [2.3, -7.68, 15.5], [-4.03, -5.06, 16.6], [1.81, -6.47, 17.06], [0.56, -7.86, 17.66], [-3.62, -4.0, 18.26], [1.4, -5.42, 18.72], [2.3, -8.04, 19.82], [0.91, -6.62, 20.28], [-3.96, -5.24, 20.88], [-2.71, -3.86, 21.49], [0.49, -7.68, 21.95], [-2.22, -5.06, 23.05], [0.0, -6.47, 23.5], [2.38, -7.85, 24.1], [0.01, -9.23, 24.68], [-0.43, -5.41, 25.17], [0.52, -7.98, 26.17], [-0.84, -6.61, 26.75], [-2.15, -5.19, 27.31], [1.07, -9.12, 27.83], [2.25, -7.64, 28.37], [-0.06, -10.14, 48.96], [2.44, -7.39, 48.86], [-0.43, -8.0, 48.75], [-0.86, -2.53, 48.61], [-1.92, -2.01, 48.25], [0.03, -9.07, 48.34], [3.5, -6.54, 47.18], [0.63, -9.09, 47.2], [0.82, -6.51, 46.93], [0.73, -1.21, 46.95], [-1.92, -5.92, 46.98], [1.37, -3.85, 46.96], [-1.94, -5.35, 45.87], [1.95, -3.86, 45.84], [2.18, -4.94, 45.27], [-3.03, -5.13, 45.3], [2.27, -2.78, 45.3], [-0.88, -5.03, 45.31], [1.81, -7.67, 44.68], [4.97, -5.39, 44.81], [-0.53, -2.32, 44.75], [-0.36, -7.7, 44.73], [-0.78, -1.22, 44.24], [0.72, -7.99, 44.17], [4.05, -6.41, 43.14], [0.7, -8.61, 43.08], [3.45, -3.89, 43.01], [-1.99, -3.88, 43.0], [-2.58, -6.61, 42.89], [0.75, -4.38, 42.92], [-3.09, -6.47, 41.74], [0.74, -4.85, 41.75], [-3.13, -5.35, 41.21], [1.8, -5.22, 41.21], [-0.34, -5.02, 41.16], [1.93, -2.22, 41.1], [4.63, -4.82, 40.9], [2.37, -7.64, 40.86], [-0.41, -7.96, 40.82], [-0.91, -2.6, 40.81], [-1.98, -2.25, 40.27], [-0.37, -9.07, 40.27], [3.48, -7.0, 39.11], [0.14, -9.22, 39.13], [0.73, -6.5, 39.01], [0.74, -1.26, 39.01], [-2.01, -5.98, 38.94], [1.33, -3.79, 38.9], [-1.98, -5.54, 37.76], [1.85, -3.93, 37.75], [1.89, -5.05, 37.22], [-3.03, -5.17, 37.21], [2.27, -2.95, 37.12], [-0.9, -5.36, 37.16], [1.82, -7.97, 36.86], [4.99, -5.56, 36.9], [-0.84, -2.44, 36.81], [-0.32, -7.79, 36.81], [-0.87, -1.32, 36.28], [0.73, -8.15, 36.26], [4.05, -6.41, 35.13], [0.7, -8.61, 35.08], [3.45, -3.89, 35.01], [-1.99, -3.88, 35.0], [-2.63, -6.55, 34.79], [0.64, -3.97, 34.91], [-3.2, -6.54, 33.67], [0.7, -5.02, 34.2], [-3.54, -5.46, 33.14], [1.8, -5.57, 33.99], [-0.35, -5.49, 33.72], [1.99, -2.38, 33.08], [4.48, -5.05, 32.57], [2.38, -8.02, 32.58], [-0.55, -8.16, 32.58], [-0.89, -2.85, 32.66], [-1.95, -2.6, 32.05], [-0.46, -9.26, 32.05], [-1.89, -2.15, 30.87], [0.14, -9.38, 30.92], [0.96, -6.97, 30.44], [0.62, -1.43, 30.96], [-1.46, -6.13, 31.17], [1.63, -4.69, 31.44], [-1.7, -5.31, 30.29], [2.35, -4.19, 30.57], [2.89, -4.98, 29.7], [-2.84, -4.95, 29.99], [2.54, -2.98, 30.47], [-0.64, -4.83, 29.69]], "largest_force_eV_per_A": 0.247}, "notes_on_the_results": {"warnings": ["The slab of SrN₂O₆ carries a field, by which its levels are put 0.15 eV higher at the interface than in its middle. The values are less sure for that.", "The joined cell has rearranged, moving an atom of O in SrN₂O₆ by 1.4 Å, and another search could end elsewhere.", "In the joined cell, through much of the slab of SrN₂O₆, some distances between neighbours have changed by about 0.3 Å beyond any strain, so it may no longer have the structure that is named."]}, "run_times": ["structure search with the learned potential PET-MAD and D3 (195 atoms): 859 s on 16 vCPUs (AMD EPYC).", "r²SCAN+rVV10 potentials and edges of a bulk crystal in our DFT code, 2 runs (10 to 36 atoms): 6 to 10 s each on 16 vCPUs (AMD EPYC, Intel Xeon).", "HSE06 band edges of a bulk crystal in our DFT code (10 atoms): 29 s on 16 vCPUs (Intel Xeon).", "HSE06 band edges of a bulk crystal in our DFT code (36 atoms): 16 s on 60 vCPUs (AMD EPYC).", "r²SCAN+rVV10 relaxation of a slab in our DFT code, 3 runs (90 to 195 atoms): 128 to 850 s each on 16 vCPUs (AMD EPYC, Intel Xeon).", "r²SCAN+rVV10 single point of a slab in our DFT code, 3 runs (90 to 195 atoms): 46 to 348 s each on 16 vCPUs (AMD EPYC, Intel Xeon)."]}